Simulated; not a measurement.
{"property": "nucleation of a metal on a surface: a small cluster, flat against heaped", "metal": "Ir", "atoms": 3, "substrate": "bare α-MoO₃(010)", "series": ["Ir clusters on bare α-MoO₃(010), by the number of atoms", "Clusters of 3 atoms on bare α-MoO₃(010), by the metal", "Clusters of 3 Ir atoms, by the substrate"], "slab": "The slab was cut from the bulk crystal, with one double layer of octahedra, of which the lower Mo and two in three of their O are held. Its cell has 72 atoms. The face's indices are those of the setting Pbnm. The slab is one sheet. A metal can give electrons to this oxide's low empty band. Its energies would then depend more on the cell, the k-mesh and any self-trapping, which weren't tested here.", "method": "Plane-wave PAW DFT, with a dipole correction, a 2×2 k-mesh shifted off Γ and 0.03 eV of Gaussian smearing, from which the energies are extrapolated to none. r²SCAN+rVV10 (cutoff 570 eV) chose the structures. PBEsol (510 eV) and rev-vdW-DF2 (510 eV) relaxed those again wherever they give a value, with no wider search. All are on r²SCAN+rVV10's lattice. In the DFT code each final energy had a search for lower electronic states with collinear spins, which doesn't try every magnetic order. There is no spin–orbit, zero-point or thermal term, and no vibrations were calculated. The free atom is in each method's lowest state, which needn't be the real atom's.", "search": "The learned potentials PET-MAD-S v1.6.0 and PET-OMat-S v1.0.0 (with D3) and a third one relaxed 390 random, grown and altered starts, and any that split or came within 4.3 Å of its periodic image was dropped. r²SCAN+rVV10 at 450 eV on a 1×1 k-mesh shifted off Γ began to relax 24 of their low structures, and went on with 8, of which 2 had the full settings. A potential also chose some of the relaxations' steps, but every structure here ends on DFT's own forces (at most 0.06 eV/Å, or 0.08 in the other relaxed methods).", "definitions": "A cluster is heaped if an atom sits on top of others, or stands over 1.2 Å above one and clearly further from the slab, so an upright one counts. Any other is called flat, and can be tilted, puckered or even three-dimensional. Either may be a saddle. One under which a bond of the slab has parted counts apart, as reacted. Reactions, alloying and defects weren't searched for. But for their difference, the energies are of the lower of flat and heaped, and a positive binding is a gain.", "known_errors": "This method missed our own marks against measurements. In r²SCAN+rVV10, dimers' binding on metals had a median error of 47% (0.09 eV; always guessing the measured median gives 34%), too strong in 6 of 14, with the right sign in 10 of 11 changes over 0.1 eV. Lone atoms' binding, nearly all on metals, had a median error of 26% (0.53 eV; always guessing the measured median gives 15%), too strong in 21 of 26, with the right sign in 48 of 62 changes over 0.1 eV. Whether the flat cluster of six is the lower gave the observed wetting in 50 of 59 pairs, and wrongly said 'wets' in 9 and 'does not wet' in 0, while guessing that metals alone are wetted gets 50. No nitride, silica or passivated face was among these. A search of twice the effort from another seed, on 25 random pairs of this sort, ended over 0.1 eV lower for 8 of 129 structures and as much higher for 1 (by at most 1.2 eV, or 11% of that one's binding against free atoms). It found 6 forms that the first hadn't, and missed 3. With a denser mesh (and a metal one layer thicker) or a wider sheet, the binding per atom of 12 clusters of four against free atoms moved by at most 0.09 eV (2%). Heaped less flat moved by at most 0.11 eV (10% of its mean size), but for one case whose new search missed the lowest heap, by 2.0 eV.", "doubts": ["Some of these results are doubtful; see the notes after them."], "energies_eV": {"heaped less flat, for the whole cluster (positive if flat is lower)": {"r²SCAN+rVV10": 0.88, "PBEsol": 1.12, "rev-vdW-DF2": 1.13}, "binding per atom, against lone adatoms": {"r²SCAN+rVV10": 0.43, "PBEsol": 0.51, "rev-vdW-DF2": 0.47}, "binding of the last atom, against a lone adatom": {"r²SCAN+rVV10": 0.66, "PBEsol": 0.67, "rev-vdW-DF2": 0.7}, "energy per atom over the bulk metal": {"r²SCAN+rVV10": 2.85, "PBEsol": 2.78, "rev-vdW-DF2": 2.69}, "binding per atom, against free atoms": {"r²SCAN+rVV10": 4.72, "PBEsol": 5.6, "rev-vdW-DF2": 5.02}}, "agreement_on_the_sign": {"heaped less flat, for the whole cluster (positive if flat is lower)": "all 3 methods agree", "binding per atom, against lone adatoms": "all 3 methods agree"}, "structures_in_r²SCAN+rVV10": {"surface_cell_ang": [[11.04, 0.0], [0.0, 11.71]], "flat": {"shape": "a line", "raised_atoms": 0, "distances_between_neighbours_ang": [2.48, 2.58], "each_atom's_nearest_in_the_slab_ang": ["O 1.92, O 2.01", "O 1.95, O 2.01", "O 1.91, O 2.00"], "heights_over_the_clean_slab's_highest_atom_but_H_ang": [0.23, 0.26, 0.24], "largest_move_of_a_slab_atom_but_H_ang": 0.52, "bader_charge_e": 1.39, "atoms'_Hirshfeld_moments_muB": [0.1, 0.4, 0.4], "moment_of_the_cell_muB": 1.0, "highest_filled_and_lowest_empty_level_on_the_mesh_from_the_vacuum_eV": [-6.45, -5.73], "binding_within_the_cluster_lifted_off_and_frozen_eV": 6.59, "binding_of_that_frozen_cluster_to_the_slab_eV": 7.59, "distance_to_its_periodic_image_ang": 8.3, "atoms_from_its_middle_ang": ["Ir 1.82 1.77 -0.01", "Ir -0.08 0.03 0.01", "Ir -1.74 -1.80 0.00"], "nearest_slab_atoms_ang": ["O -3.65 -1.91 -0.06", "O 3.74 1.94 -0.05", "O -0.18 1.98 0.03", "O 0.26 -1.95 0.02", "Mo 0.02 -1.61 -1.93", "Mo 0.12 2.05 -1.93", "Mo -3.50 -1.77 -1.90", "Mo 3.63 2.09 -1.87", "O 0.05 0.00 -2.65", "O 1.89 1.87 -2.68", "O -1.74 -2.02 -2.67", "O -3.61 -0.07 -2.10", "O 3.73 -0.01 -2.08", "O 0.06 3.78 -2.05", "O 0.02 -3.89 -1.99"]}, "heaped": {"shape": "planar", "raised_atoms": 1, "distances_between_neighbours_ang": [2.34, 2.34, 2.68], "each_atom's_nearest_in_the_slab_ang": ["O 1.96, O 1.98, O 2.09", "O 1.96, O 1.97, O 2.09", "O 3.42"], "heights_over_the_clean_slab's_highest_atom_but_H_ang": [0.43, 0.43, 2.35], "largest_move_of_a_slab_atom_but_H_ang": 0.43, "bader_charge_e": 1.88, "atoms'_Hirshfeld_moments_muB": [0.9, 0.9, 1.8], "moment_of_the_cell_muB": 3.0, "work_function_eV": 5.37, "binding_within_the_cluster_lifted_off_and_frozen_eV": 7.78, "binding_of_that_frozen_cluster_to_the_slab_eV": 5.51, "distance_to_its_periodic_image_ang": 8.4, "atoms_from_its_middle_ang": ["Ir -1.34 0.00 -0.64", "Ir 1.34 0.00 -0.64", "Ir 0.00 0.01 1.28"], "nearest_slab_atoms_ang": ["O -1.63 1.89 -1.06", "O 1.63 1.90 -1.05", "O 1.63 -1.91 -1.04", "O -1.63 -1.92 -1.04", "O 1.93 -0.02 -2.65", "O -1.93 -0.02 -2.65", "Mo -1.85 -2.07 -2.80", "Mo 1.85 -2.08 -2.80", "Mo 1.85 2.07 -2.81", "Mo -1.85 2.08 -2.82"]}}, "lone_adatom": {"binding_against_the_free_atom_eV": {"r²SCAN+rVV10": 4.3, "PBEsol": 5.09, "rev-vdW-DF2": 4.54}, "in_r²SCAN+rVV10": {"each_atom's_nearest_in_the_slab_ang": ["O 1.91, O 1.91"], "heights_over_the_clean_slab's_highest_atom_but_H_ang": [0.17], "largest_move_of_a_slab_atom_but_H_ang": 0.28, "bader_charge_e": 0.61, "atoms'_Hirshfeld_moments_muB": [0.7], "moment_of_the_cell_muB": 1.0, "highest_filled_and_lowest_empty_level_on_the_mesh_from_the_vacuum_eV": [-7.14, -6.15]}}, "free_atom's_unpaired_electrons": {"r²SCAN+rVV10": 3.0, "PBEsol": 3.0, "rev-vdW-DF2": 3.0, "HSE06+D3(BJ)": 3.0}, "bulk_metal_cohesive_energy_eV": {"r²SCAN+rVV10": 7.58, "PBEsol": 8.38, "rev-vdW-DF2": 7.71}, "clean_slab_in_r²SCAN+rVV10": {"band_edges_from_the_vacuum_on_a_2x2_mesh_through_Gamma_eV": [-8.91, -6.58]}, "other_runs": "Those of the lone adatom, the clean slab and the other references are in this pair's record of two atoms, and each smaller cluster's in its own.", "notes_on_the_results": {"doubts": ["An atom of the heaped cluster of 2 lies 0.7 Å below the slab's highest atom but H, and so in the surface or a hollow of it.", "The program questioned the state or energy of the lone adatom in HSE06+D3(BJ) (dispersion_reference_change), the flat cluster of 2 in HSE06+D3(BJ) (dispersion_reference_change), the heaped cluster of 2 in HSE06+D3(BJ) (dispersion_reference_change) and the clean slab in HSE06+D3(BJ) (dispersion_reference_change)."]}, "run_times": ["relaxations with a learned potential, and not DFT, 4 runs (75 atoms): 1 to 11 s each on one shared H100.", "search for a cluster's structures on the learned potential PET-MAD-S v1.6.0 (75 atoms): 550 s on 8 vCPUs (Intel Xeon).", "search for a cluster's structures on the learned potential PET-OMat-S v1.0.0 (75 atoms): 331 s on 8 vCPUs (Intel Xeon).", "r²SCAN+rVV10 points of a first look at a cluster, in the DFT code, 11 runs (75 atoms): 149 to 493 s each on 8 vCPUs (AMD EPYC, AMD EPYC 9755, Intel Xeon).", "r²SCAN+rVV10 points of a first look at a cluster (first steps chosen on PET-OMat-S v1.0.0, corrected to them), in the DFT code, 8 runs (75 atoms): 216 to 519 s each on 8 vCPUs (AMD EPYC, AMD EPYC 9755, Intel Xeon).", "r²SCAN+rVV10 points of a first look at a cluster (first steps chosen on PET-MAD-S v1.6.0, corrected to them), in the DFT code, 5 runs (75 atoms): 169 to 477 s each on 8 vCPUs (AMD EPYC, AMD EPYC 9755, Intel Xeon).", "r²SCAN+rVV10 points that relax a cluster (first steps chosen on PET-MAD-S v1.6.0, corrected to them), in the DFT code, 2 runs (75 atoms): 497 to 936 s each on 8 vCPUs (AMD EPYC, Intel Xeon).", "r²SCAN+rVV10 points that relax a cluster, in the DFT code (75 atoms): 615 s on 8 vCPUs (Intel Xeon).", "r²SCAN+rVV10 points that relax a cluster (first steps chosen on PET-OMat-S v1.0.0, corrected to them), in the DFT code, 5 runs (75 atoms): 770 to 3,080 s each on 8 vCPUs (AMD EPYC, AMD EPYC 9755, Intel Xeon).", "r²SCAN+rVV10 points that relax a cluster, with the search for lower states (first steps chosen on PET-MAD-S v1.6.0, corrected to them), in the DFT code (75 atoms): 581 s on 16 vCPUs (AMD EPYC).", "r²SCAN+rVV10 points that relax a cluster, with the search for lower states (first steps chosen on PET-OMat-S v1.0.0, corrected to them), in the DFT code (75 atoms): 1,168 s on 16 vCPUs (AMD EPYC).", "PBEsol points that relax a cluster, with the search for lower states (first steps chosen on PET-MAD-S v1.6.0, corrected to them), in the DFT code (75 atoms): 266 s on 16 vCPUs (AMD EPYC).", "rev-vdW-DF2 points that relax a cluster, with the search for lower states (first steps chosen on PET-MAD-S v1.6.0, corrected to them), in the DFT code (75 atoms): 323 s on 16 vCPUs (AMD EPYC).", "r²SCAN+rVV10 single points of a cluster lifted off its slab, with the search for lower states, in the DFT code, 2 runs (3 atoms): 266 to 2,445 s each on 8 vCPUs (AMD EPYC, Intel Xeon).", "PBEsol points that relax a cluster, with the search for lower states (first steps chosen on PET-OMat-S v1.0.0, corrected to them), in the DFT code (75 atoms): 343 s on 16 vCPUs (AMD EPYC).", "rev-vdW-DF2 points that relax a cluster, with the search for lower states (first steps chosen on PET-OMat-S v1.0.0, corrected to them), in the DFT code (75 atoms): 627 s on 16 vCPUs (Intel Xeon 6975P-C)."]}